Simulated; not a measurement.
{"material": "Mo3Ir", "structure_type": "space group Pm-3n", "space_group": "Pm-3n (223)", "method": "Plane-wave PAW DFT, on a perfect, fully ordered crystal. r²SCAN, PBEsol and RPBE each relaxed it at 0 K within its space group, and searched its primitive cell for a lower electronic or magnetic state. Each keeps its own lattice. The main method is r²SCAN, whose lattice and moments any further method takes, with no such search. Spin–orbit coupling is left out unless it's named. The values are thermal means at 295 K over the interpolated bands' Fermi surface, of both spins. ρλ is the resistivity times the mean free path if every state has the same path, and at equal specularity and reflection a lower one usually means that walls and grain boundaries cost less. Its mean is that of the mean conductivity. The ballistic conductance is per area of the named plane. Sheets are counted in the double-zone scheme where the space group sticks bands together. A separate HSE06 run did search for a lower state, and the doubts give its result. These values have no lab check of their own.", "conventional_cell_by_method": {"r²SCAN": {"a_A": 4.9676}, "PBEsol": {"a_A": 4.9406}, "RPBE": {"a_A": 5.0112}}, "primitive_cell_in_r²SCAN": {"vectors_A": [[4.9676, 0.0, 0.0], [0.0, 4.9676, 0.0], [0.0, 0.0, 4.9676]], "fractional_sites": [["Mo", 0.25, 0.0, 0.5], ["Mo", 0.75, 0.0, 0.5], ["Mo", 0.5, 0.25, 0.0], ["Mo", 0.5, 0.75, 0.0], ["Mo", 0.0, 0.5, 0.25], ["Mo", 0.0, 0.5, 0.75], ["Ir", 0.0, 0.0, 0.0], ["Ir", 0.5, 0.5, 0.5]]}, "doubts": ["Some of these results are doubtful; see the notes after them."], "by_method": {"r²SCAN": {"rho_lambda_1e-16_ohm_m2": 8.97, "ballistic_conductance_1e15_S_m2": {"(001)": 0.759, "(110)": 0.836, "(111)": 0.887, "mean over all planes": 0.836}, "area_of_both_spins_per_A2": 34.1, "mean_speed_1e5_m_s": 3.69, "states_per_eV_and_atom": 1.09}, "PBEsol": {"rho_lambda_1e-16_ohm_m2": 8.12, "ballistic_conductance_1e15_S_m2": {"(001)": 0.836, "(110)": 0.923, "(111)": 0.98, "mean over all planes": 0.924}, "area_of_both_spins_per_A2": 37.6, "mean_speed_1e5_m_s": 3.77, "states_per_eV_and_atom": 1.21}, "RPBE": {"rho_lambda_1e-16_ohm_m2": 8.64, "ballistic_conductance_1e15_S_m2": {"(001)": 0.788, "(110)": 0.867, "(111)": 0.92, "mean over all planes": 0.868}, "area_of_both_spins_per_A2": 35.4, "mean_speed_1e5_m_s": 3.44, "states_per_eV_and_atom": 1.27}, "r²SCAN with spin–orbit coupling": {"rho_lambda_1e-16_ohm_m2": 11.1, "ballistic_conductance_1e15_S_m2": {"(001)": 0.609, "(110)": 0.679, "(111)": 0.72, "mean over all planes": 0.678}, "area_of_both_spins_per_A2": 27.6, "mean_speed_1e5_m_s": 3.31, "states_per_eV_and_atom": 0.989}, "LAK": {"rho_lambda_1e-16_ohm_m2": 10.1, "ballistic_conductance_1e15_S_m2": {"(001)": 0.687, "(110)": 0.747, "(111)": 0.779, "mean over all planes": 0.744}, "area_of_both_spins_per_A2": 30.3, "mean_speed_1e5_m_s": 3.69, "states_per_eV_and_atom": 0.927}, "TASK": {"rho_lambda_1e-16_ohm_m2": 8.95, "ballistic_conductance_1e15_S_m2": {"(001)": 0.76, "(110)": 0.838, "(111)": 0.889, "mean over all planes": 0.838}, "area_of_both_spins_per_A2": 34.2, "mean_speed_1e5_m_s": 3.86, "states_per_eV_and_atom": 1.04}, "HSE06": {"rho_lambda_1e-16_ohm_m2": 10.5, "ballistic_conductance_1e15_S_m2": {"(001)": 0.663, "(110)": 0.716, "(111)": 0.744, "mean over all planes": 0.713}, "area_of_both_spins_per_A2": 29.1, "mean_speed_1e5_m_s": 4.2, "states_per_eV_and_atom": 0.77}}, "mean_rho_lambda": {"range_across_methods_as_percent_of_their_mean": 31.0, "over_copper's_in_the_same_functional": {"r²SCAN": 1.36, "PBEsol": 1.25, "RPBE": 1.25, "r²SCAN with spin–orbit coupling": 1.68, "LAK": 1.53, "TASK": 1.36, "HSE06": 1.6}}, "sheets_in_r²SCAN_at_0_K_with_at_least_1_percent_of_the_area": [{"copies": 1, "form": "open", "percent_of_the_area": 38.0, "mean_speed_1e5_m_s": 4.86}, {"copies": 1, "form": "open", "percent_of_the_area": 33.0, "mean_speed_1e5_m_s": 2.78}, {"copies": 1, "form": "closed, around holes", "percent_of_the_area": 6.3, "mean_speed_1e5_m_s": 2.4}, {"copies": 3, "form": "closed, around electrons", "percent_of_the_area": 16.0, "mean_speed_1e5_m_s": 3.14}, {"copies": 8, "form": "closed, around holes", "percent_of_the_area": 4.2, "mean_speed_1e5_m_s": 2.47}], "percent_of_the_projected_states_within_0.1_eV_of_the_Fermi_level_in_r²SCAN": {"Mo s": 3, "Mo p": 2, "Mo d": 70, "Ir d": 25}, "notes_on_the_results": {"doubts": ["In r²SCAN, PBEsol, RPBE and r²SCAN with spin–orbit coupling the program warned that its phonons hadn't converged with their meshes.", "Its lattice has imaginary harmonic phonons at 295 K in r²SCAN, PBEsol, RPBE and r²SCAN with spin–orbit coupling, of up to 6.5i meV. Whether the real crystal keeps this structure wasn't calculated.", "In HSE06 the program warned of a possible lower state, with a gap or unpaired spins, though true metals can get that warning too. A search of the primitive cell found none."]}, "run_times": ["r²SCAN relaxation of the crystal, with a search for lower electronic states, in the DFT code (8 atoms): 94 s on 32 vCPUs (Intel Xeon).", "PBEsol relaxation of the crystal, with a search for lower electronic states, in the DFT code (8 atoms): 28 s on 32 vCPUs (Intel Xeon).", "RPBE relaxation of the crystal, with a search for lower electronic states, in the DFT code (8 atoms): 43 s on 32 vCPUs (Intel Xeon).", "r²SCAN Fermi surface, in the DFT code (8 atoms): 24 s on 16 vCPUs (Intel Xeon 6975P-C).", "PBEsol Fermi surface, in the DFT code (8 atoms): 14 s on 16 vCPUs (Intel Xeon Platinum 8375C).", "RPBE Fermi surface, in the DFT code (8 atoms): 22 s on 16 vCPUs (Intel Xeon).", "r²SCAN with spin–orbit coupling Fermi surface, in the DFT code (8 atoms): 23 s on 16 vCPUs (AMD EPYC).", "LAK Fermi surface, in the DFT code (8 atoms): 11 s on 16 vCPUs (Intel Xeon 6975P-C).", "TASK Fermi surface, in the DFT code (8 atoms): 12 s on 16 vCPUs (Intel Xeon 6975P-C).", "HSE06 Fermi surface, in the DFT code (8 atoms): 23 s on 16 vCPUs (AMD EPYC).", "HSE06 Fermi surface after a search for lower electronic states, in the DFT code (8 atoms): 700 s on 16 vCPUs (Intel Xeon Platinum 8488C)."]}